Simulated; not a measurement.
{"material": "Pm-3m Na₃OCl(110) on R3m BaTiO₃(11-20)", "family": "junctions of semiconductors and insulators", "design": {"substrate": "BaTiO3 R3m", "film": "Na3OCl", "fit": 1}, "method": "One abrupt interface between two stoichiometric slabs in vacuum, at 0 K, with the film strained to the substrate. Indices are on the axes of each space group's standard setting. Each crystal was relaxed beforehand in r²SCAN+rVV10 in VASP. The learned potential PET-MAD ranked its faces and endings, and with D3 chose the arrangement, and but for magnetic metals and some other magnets set the film's thinning and inner displacements and each slab's far face, which DFT holds as they are. r²SCAN+rVV10 in our DFT code (PAW, 480 eV, dipole correction) relaxed up to 6 Å on each side of the interface, and the same atoms of each slab alone, for up to three pairs of endings. The values are those of the pair with the highest work of separation less the cost of its two cuts, which is the potential's less what the bare slabs gain in DFT. Band edges are those of the unstrained bulk crystals in HSE06, plus any spin–orbit shift from r²SCAN in VASP, lined up by the atoms' potentials in each slab's middle, and followed to the interface along any field there.", "check_against_measurements": {"summary": "The valence offsets were compared with published measurements on 103 pairs, whatever face was measured, and the conduction offsets on 40, many of them derived from measured gaps. They were 0.91 and 0.93 eV off (root mean square). Half of the valence offsets were within 0.38 eV, but 19 missed by over 1 eV, and the worst by 3.9 eV. Sorted afterwards, those with a face that is said to be made neutral by a partly filled plane, or with a warning of a field, did no better than predicting no change, and those with a gap of over 6 eV were about 1.2 eV off. The work and the dipole are unchecked. About a fifth of the library was added after this comparison: most of its magnets, ordered alloys and semimetals, every crystal of over 24 atoms, and those with Pr, Nd or a noble gas.", "properties": {"valence offset": {"bar": "missed, with a mean error in a change of 0.92 eV, against a bar of 0.35 and 1.76 for predicting no change", "least_change_taken_as_resolved": "0.95 eV"}, "conduction offset": {"bar": "missed, with a mean error in a change of 0.70 eV, against a bar of 0.35 and 1.42 for predicting no change", "least_change_taken_as_resolved": "0.95 eV"}}}, "warnings": ["Nothing tests how far the two crystals would react in time, or whether this interface could be grown. Other faces, endings or oxygen contents can give very different values."], "caution": "Some of these results are doubtful; see the notes after them.", "substrate": {"formula": "BaTiO3", "space_group": "R3m", "lattice_lengths_A": [5.654, 5.654, 6.944], "face": "(11-20)", "cells_in_the_ending": 1, "outer_planes_before_relaxing": "O, BaTiO at 1.4 Å, O₂ at 2.8 Å (the cut goes through a plane of O₂, and leaves it partly filled, with O)", "on_the_relaxed_bare_face": "each element's outermost atom lies at a depth of 0.0 Å for O, 1.0 Å for Ba and 1.2 Å for Ti", "hse06_gap_eV": 3.67, "r2scan_rvv10_gap_without_spin_orbit_coupling_eV": 2.6, "spin_orbit_coupling_included": true, "bare_ionisation_energy_eV": 7.02, "bare_electron_affinity_eV": 3.35}, "film": {"formula": "Na3OCl", "space_group": "Pm-3m", "lattice_lengths_A": [4.433, 4.433, 4.433], "face": "(110)", "cells_in_the_ending": 1, "outer_planes_before_relaxing": "Na, NaOCl at 1.6 Å (the cut goes through a plane of Na₂, and leaves it partly filled, with Na)", "on_the_relaxed_bare_face": "each element's outermost atom lies at a depth of 0.0 Å for Na, 0.9 Å for Cl and 1.0 Å for O", "note": "The lattice lengths are the unstrained crystal's, and the bare levels the strained film's.", "hse06_gap_eV": 3.66, "r2scan_rvv10_gap_without_spin_orbit_coupling_eV": 2.75, "spin_orbit_coupling_included": false, "bare_ionisation_energy_eV": 4.2, "bare_electron_affinity_eV": 0.54}, "fit": "3 cells of Na₃OCl(110) on 4 of BaTiO₃(11-20), with [1-11] along [1-10-1], in 90.7 Å² and 230 atoms; the film is strained by +4.4% and +4.1% in the plane and −2.5% along its normal", "values": {"valence_offset_eV": 2.27, "conduction_offset_eV": 2.26, "work_of_separation_J_per_m2": 0.58, "shortest_distance_across_A": 2.32, "interface_dipole_eV": -0.55, "alignment": "staggered (type II), with the lower conduction edge in BaTiO₃ and the higher valence edge in Na₃OCl"}, "standard_errors": {}, "definitions": {"valence_offset_eV": "The film's valence edge less the substrate's.", "conduction_offset_eV": "The film's conduction edge less the substrate's.", "work_of_separation_J_per_m2": "The energy to part the interface into two relaxed slabs, with the film still strained.", "shortest_distance_across_A": "The shortest distance between an atom of the substrate and one of the film.", "interface_dipole_eV": "How far joining raises the film's levels against the substrate's, from where a common vacuum level puts them."}, "search": ["the learned potential PET-MAD, with D3's dispersion, relaxed 32 placings, and has a work of separation of 0.80 J/m² for this one", "BaTiO₃ ends, before relaxing and in one cell of its face, in O, BaTiO at 1.4 Å, O₂ at 2.8 Å (the cut goes through a plane of O₂, and leaves it partly filled, with O)", "Na₃OCl ends, before relaxing and in one cell of its face, in Na, NaOCl at 1.6 Å (the cut goes through a plane of Na₂, and leaves it partly filled, with Na)"], "other_endings": [], "bonding": "shortest distance across 2.32 Å (Na–O, the film's atom first); contacts within 1.17 times their covalent radii and 0.7 Å of both atoms' shortest: Na–O 11.0 per nm² at 2.32–2.57 Å, O–Ba 1.1 per nm² at 2.37 Å, Cl–Ba 1.1 per nm² at 3.33 Å", "structure": {"cell_A": [[8.003, 0.0, 0.0], [0.031, 11.329, 0.0], [0.0, 0.0, 51.2]], "symbols": "O Ba Ti O O O Ba Ti O O O Ba Ti O O O Ba Ti O O O Ba Ti O O O Ba Ti O O O Ba Ti O O O Ba Ti O O O Ba Ti O O O Ba Ti O O O Ba Ti O O O Ba Ti O O O Ba Ti O O O Ba Ti O O O Ba Ti O O O Ba Ti O O O Ba Ti O O O Ba Ti O O O Ba Ti O O O Ba Ti O O O Ba Ti O O O Ba Ti O O O Ba Ti O O O Ba Ti O O O Ba Ti O O O Ba Ti O O O Ba Ti O O O Ba Ti O O Na Na O Cl Na Na Na O Cl Na Na Na O Cl Na Na Na O Cl Na Na Na O Cl Na Na Na O Cl Na Na Na O Cl Na Na Na O Cl Na Na Na O Cl Na Na Na O Cl Na Na Na O Cl Na Na Na O Cl Na Na Na O Cl Na Na Na O Cl Na Na Na O Cl Na Na Na O Cl Na Na Na O Cl Na Na Na O Cl Na", "substrate_atoms": 140, "positions_from_the_learned_potential_A": [[1.98, 4.23, 6.56], [4.0, 5.64, 7.59], [2.0, 3.03, 7.81], [3.96, 2.67, 7.73], [1.97, 4.16, 9.22], [1.96, 1.24, 9.07], [4.01, 2.82, 10.59], [2.06, 0.08, 10.53], [3.94, 5.61, 10.53], [1.96, 1.34, 11.95], [1.97, 4.17, 11.99], [4.01, 5.66, 13.38], [2.05, 2.89, 13.38], [3.94, 2.77, 13.38], [1.97, 4.17, 14.78], [1.96, 1.34, 14.81], [4.01, 2.83, 16.21], [2.04, 0.05, 16.21], [3.95, 5.6, 16.21], [1.96, 1.34, 17.61], [1.97, 4.17, 17.64], [4.01, 5.66, 19.04], [2.05, 2.89, 19.04], [3.94, 2.77, 19.04], [1.96, 4.15, 20.44], [1.97, 1.33, 20.51], [3.99, 2.82, 21.84], [2.06, 0.05, 21.86], [3.93, 5.57, 21.86], [2.01, 1.21, 23.35], [1.94, 4.1, 23.21], [4.09, 5.62, 25.52], [1.98, 3.0, 24.63], [3.99, 2.64, 24.76], [1.92, 4.2, 25.91], [1.99, 9.9, 6.56], [4.01, 11.31, 7.59], [2.02, 8.7, 7.81], [3.98, 8.33, 7.73], [1.99, 9.82, 9.22], [1.97, 6.91, 9.07], [4.02, 8.49, 10.59], [2.07, 5.74, 10.53], [3.96, 11.28, 10.53], [1.98, 7.0, 11.95], [1.98, 9.83, 11.99], [4.03, 11.33, 13.38], [2.06, 8.55, 13.38], [3.96, 8.44, 13.38], [1.98, 9.83, 14.78], [1.98, 7.0, 14.81], [4.02, 8.49, 16.21], [2.05, 5.72, 16.21], [3.96, 11.27, 16.21], [1.98, 7.0, 17.61], [1.98, 9.83, 17.64], [4.03, 11.33, 19.04], [2.06, 8.55, 19.04], [3.96, 8.44, 19.04], [1.99, 9.83, 20.44], [1.98, 7.0, 20.53], [4.02, 8.44, 21.81], [2.1, 5.7, 21.92], [3.97, 11.24, 21.9], [1.96, 6.88, 23.39], [1.99, 9.79, 23.25], [3.95, 11.25, 24.74], [2.08, 8.54, 24.56], [3.97, 8.29, 24.71], [1.92, 9.56, 25.98], [5.98, 4.23, 6.56], [8.0, 5.64, 7.59], [6.01, 3.03, 7.81], [7.96, 2.67, 7.73], [5.97, 4.16, 9.22], [5.96, 1.24, 9.07], [8.01, 2.82, 10.59], [6.06, 0.08, 10.53], [7.94, 5.61, 10.53], [5.96, 1.34, 11.95], [5.97, 4.17, 11.99], [8.02, 5.66, 13.38], [6.05, 2.89, 13.38], [7.94, 2.77, 13.38], [5.97, 4.17, 14.78], [5.96, 1.34, 14.81], [8.01, 2.83, 16.21], [6.04, 0.05, 16.21], [7.95, 5.6, 16.21], [5.96, 1.34, 17.61], [5.97, 4.17, 17.64], [8.02, 5.66, 19.04], [6.05, 2.89, 19.04], [7.94, 2.77, 19.04], [5.97, 4.15, 20.43], [5.97, 1.33, 20.54], [8.0, 2.81, 21.84], [6.05, 0.05, 21.87], [7.91, 5.59, 21.92], [5.97, 1.19, 23.42], [6.0, 4.1, 23.22], [7.99, 5.63, 24.77], [5.93, 2.94, 24.59], [0.07, 2.53, 24.77], [6.17, 4.04, 25.94], [5.99, 9.9, 6.56], [8.01, 11.31, 7.59], [6.02, 8.7, 7.81], [7.98, 8.33, 7.73], [5.99, 9.82, 9.22], [5.97, 6.91, 9.07], [8.02, 8.49, 10.59], [6.07, 5.74, 10.53], [7.96, 11.28, 10.53], [5.98, 7.0, 11.95], [5.99, 9.83, 11.99], [8.03, 11.33, 13.38], [6.06, 8.55, 13.38], [7.96, 8.44, 13.38], [5.99, 9.83, 14.78], [5.98, 7.0, 14.81], [8.02, 8.49, 16.21], [6.06, 5.72, 16.21], [7.97, 11.27, 16.21], [5.98, 7.0, 17.61], [5.99, 9.83, 17.64], [8.03, 11.33, 19.04], [6.06, 8.55, 19.04], [7.96, 8.44, 19.04], [5.99, 9.84, 20.44], [5.98, 7.01, 20.53], [0.03, 8.44, 21.81], [6.05, 5.72, 21.91], [7.97, 11.25, 21.91], [5.93, 6.88, 23.38], [5.98, 9.78, 23.2], [0.06, 11.23, 24.7], [6.02, 8.6, 24.54], [7.89, 8.27, 24.72], [5.89, 9.75, 25.92], [0.08, 9.51, 44.64], [3.17, 10.15, 43.66], [1.62, 8.42, 43.61], [0.35, 0.8, 43.69], [5.88, 11.07, 42.44], [0.6, 9.16, 41.81], [0.28, 0.85, 40.62], [7.01, 10.27, 40.64], [2.99, 10.29, 40.55], [0.32, 9.35, 39.08], [5.66, 11.23, 39.08], [2.99, 10.29, 37.55], [1.65, 8.4, 37.55], [0.29, 0.85, 37.55], [5.66, 11.23, 36.02], [0.32, 9.35, 36.02], [0.29, 0.85, 34.5], [6.99, 10.29, 34.5], [2.99, 10.29, 34.5], [0.32, 9.35, 32.97], [5.66, 11.23, 32.97], [3.05, 10.26, 31.32], [1.66, 8.33, 31.39], [0.21, 0.88, 31.73], [5.94, 11.23, 30.18], [8.01, 8.91, 30.02], [0.99, 0.51, 28.78], [7.42, 10.42, 28.61], [3.53, 10.71, 28.54], [5.84, 0.03, 27.56], [5.4, 5.73, 44.64], [0.5, 6.37, 43.66], [6.94, 4.64, 43.61], [5.7, 8.35, 43.69], [3.2, 7.29, 42.44], [5.92, 5.38, 41.81], [5.64, 8.41, 40.62], [4.33, 6.49, 40.64], [0.31, 6.51, 40.55], [5.64, 5.57, 39.08], [2.98, 7.46, 39.08], [0.31, 6.51, 37.55], [6.97, 4.63, 37.55], [5.65, 8.4, 37.55], [2.98, 7.46, 36.02], [5.64, 5.57, 36.02], [5.65, 8.4, 34.5], [4.31, 6.51, 34.5], [0.31, 6.51, 34.5], [5.64, 5.57, 32.97], [2.98, 7.46, 32.97], [0.38, 6.35, 31.41], [6.94, 4.63, 31.43], [5.66, 8.55, 31.61], [2.88, 7.27, 29.71], [5.74, 5.45, 29.25], [7.95, 8.92, 27.12], [4.0, 6.39, 27.84], [0.24, 6.42, 28.32], [4.07, 8.55, 27.17], [2.72, 1.95, 44.64], [5.82, 2.6, 43.66], [4.26, 0.86, 43.61], [3.02, 4.58, 43.69], [0.52, 3.51, 42.44], [3.24, 1.6, 41.81], [2.96, 4.63, 40.62], [1.66, 2.72, 40.64], [5.64, 2.74, 40.55], [2.96, 1.79, 39.08], [0.3, 3.68, 39.08], [5.63, 2.74, 37.55], [4.3, 0.85, 37.55], [2.97, 4.63, 37.55], [0.3, 3.68, 36.02], [2.96, 1.79, 36.02], [2.97, 4.63, 34.5], [1.63, 2.74, 34.5], [5.63, 2.74, 34.5], [2.96, 1.79, 32.97], [0.3, 3.68, 32.97], [5.57, 2.8, 31.51], [4.32, 0.88, 31.51], [2.9, 4.72, 31.53], [0.2, 3.34, 30.12], [3.33, 1.89, 29.72], [2.51, 4.56, 28.18], [1.56, 2.62, 28.61], [5.82, 2.52, 28.72], [0.04, 3.22, 27.16]], "relaxed_positions_A": [[1.98, 4.23, 6.56], [4.0, 5.64, 7.59], [2.0, 3.03, 7.81], [3.96, 2.67, 7.73], [1.97, 4.16, 9.22], [1.96, 1.24, 9.07], [4.01, 2.82, 10.59], [2.06, 0.08, 10.53], [3.94, 5.61, 10.53], [1.96, 1.34, 11.95], [1.97, 4.17, 11.99], [4.01, 5.66, 13.38], [2.05, 2.89, 13.38], [3.94, 2.77, 13.38], [1.97, 4.17, 14.78], [1.96, 1.34, 14.81], [4.01, 2.83, 16.21], [2.04, 0.05, 16.21], [3.95, 5.6, 16.21], [1.96, 1.34, 17.61], [1.97, 4.17, 17.64], [4.01, 5.66, 19.04], [2.05, 2.89, 19.04], [3.94, 2.77, 19.04], [1.96, 4.15, 20.42], [1.97, 1.33, 20.49], [3.99, 2.83, 21.85], [2.06, 0.06, 21.86], [3.93, 5.58, 21.83], [2.0, 1.22, 23.33], [1.93, 4.12, 23.18], [4.09, 5.62, 25.63], [1.99, 3.03, 24.63], [4.0, 2.67, 24.72], [1.91, 4.23, 25.89], [1.99, 9.9, 6.56], [4.01, 11.31, 7.59], [2.02, 8.7, 7.81], [3.98, 8.33, 7.73], [1.99, 9.82, 9.22], [1.97, 6.91, 9.07], [4.02, 8.49, 10.59], [2.07, 5.74, 10.53], [3.96, 11.28, 10.53], [1.98, 7.0, 11.95], [1.98, 9.83, 11.99], [4.03, 11.33, 13.38], [2.06, 8.55, 13.38], [3.96, 8.44, 13.38], [1.98, 9.83, 14.78], [1.98, 7.0, 14.81], [4.02, 8.49, 16.21], [2.05, 5.72, 16.21], [3.96, 11.27, 16.21], [1.98, 7.0, 17.61], [1.98, 9.83, 17.64], [4.03, 11.33, 19.04], [2.06, 8.55, 19.04], [3.96, 8.44, 19.04], [1.98, 9.83, 20.42], [1.97, 7.01, 20.51], [4.02, 8.44, 21.82], [2.1, 5.7, 21.91], [3.97, 11.25, 21.88], [1.95, 6.9, 23.36], [2.0, 9.81, 23.23], [3.94, 11.28, 24.77], [2.08, 8.56, 24.54], [3.97, 8.3, 24.69], [1.92, 9.61, 25.94], [5.98, 4.23, 6.56], [8.0, 5.64, 7.59], [6.01, 3.03, 7.81], [7.96, 2.67, 7.73], [5.97, 4.16, 9.22], [5.96, 1.24, 9.07], [8.01, 2.82, 10.59], [6.06, 0.08, 10.53], [7.94, 5.61, 10.53], [5.96, 1.34, 11.95], [5.97, 4.17, 11.99], [8.02, 5.66, 13.38], [6.05, 2.89, 13.38], [7.94, 2.77, 13.38], [5.97, 4.17, 14.78], [5.96, 1.34, 14.81], [8.01, 2.83, 16.21], [6.04, 0.05, 16.21], [7.95, 5.6, 16.21], [5.96, 1.34, 17.61], [5.97, 4.17, 17.64], [8.02, 5.66, 19.04], [6.05, 2.89, 19.04], [7.94, 2.77, 19.04], [5.97, 4.15, 20.41], [5.96, 1.34, 20.52], [8.01, 2.81, 21.84], [6.05, 0.06, 21.87], [7.92, 5.6, 21.89], [5.97, 1.19, 23.4], [6.01, 4.11, 23.19], [7.98, 5.66, 24.78], [5.95, 2.97, 24.57], [0.05, 2.56, 24.72], [6.18, 4.08, 25.89], [5.99, 9.9, 6.56], [8.01, 11.31, 7.59], [6.02, 8.7, 7.81], [7.98, 8.33, 7.73], [5.99, 9.82, 9.22], [5.97, 6.91, 9.07], [8.02, 8.49, 10.59], [6.07, 5.74, 10.53], [7.96, 11.28, 10.53], [5.98, 7.0, 11.95], [5.99, 9.83, 11.99], [8.03, 11.33, 13.38], [6.06, 8.55, 13.38], [7.96, 8.44, 13.38], [5.99, 9.83, 14.78], [5.98, 7.0, 14.81], [8.02, 8.49, 16.21], [6.06, 5.72, 16.21], [7.97, 11.27, 16.21], [5.98, 7.0, 17.61], [5.99, 9.83, 17.64], [8.03, 11.33, 19.04], [6.06, 8.55, 19.04], [7.96, 8.44, 19.04], [5.99, 9.84, 20.42], [5.97, 7.02, 20.5], [0.02, 8.45, 21.82], [6.05, 5.72, 21.91], [7.97, 11.25, 21.9], [5.93, 6.9, 23.35], [5.98, 9.8, 23.18], [0.06, 11.25, 24.74], [6.01, 8.63, 24.53], [7.89, 8.31, 24.68], [5.89, 9.8, 25.89], [0.08, 9.49, 44.68], [3.18, 10.14, 43.7], [1.62, 8.4, 43.64], [0.35, 0.79, 43.72], [5.88, 11.05, 42.47], [0.6, 9.14, 41.85], [0.29, 0.84, 40.66], [7.02, 10.26, 40.68], [3.0, 10.28, 40.58], [0.32, 9.33, 39.11], [5.66, 11.22, 39.11], [2.99, 10.28, 37.58], [1.65, 8.39, 37.58], [0.3, 0.84, 37.58], [5.66, 11.22, 36.06], [0.32, 9.33, 36.06], [0.3, 0.84, 34.53], [7.0, 10.28, 34.53], [2.99, 10.28, 34.53], [0.32, 9.33, 33.0], [5.66, 11.22, 33.0], [3.03, 10.25, 31.39], [1.66, 8.3, 31.4], [0.23, 0.89, 31.69], [5.96, 11.18, 30.23], [8.01, 8.9, 30.04], [0.95, 0.5, 28.86], [7.41, 10.4, 28.61], [3.49, 10.67, 28.56], [5.81, 0.02, 27.61], [5.41, 5.72, 44.68], [0.5, 6.36, 43.7], [6.95, 4.63, 43.64], [5.71, 8.34, 43.72], [3.21, 7.28, 42.47], [5.93, 5.37, 41.85], [5.64, 8.39, 40.66], [4.34, 6.48, 40.68], [0.32, 6.5, 40.58], [5.65, 5.56, 39.11], [2.99, 7.45, 39.11], [0.32, 6.5, 37.58], [6.98, 4.61, 37.58], [5.66, 8.39, 37.58], [2.99, 7.45, 36.06], [5.65, 5.56, 36.06], [5.66, 8.39, 34.53], [4.32, 6.5, 34.53], [0.32, 6.5, 34.53], [5.65, 5.56, 33.0], [2.99, 7.45, 33.0], [0.4, 6.35, 31.54], [6.95, 4.63, 31.4], [5.63, 8.48, 31.55], [2.98, 7.29, 29.82], [5.76, 5.44, 29.42], [7.98, 8.94, 27.12], [4.0, 6.38, 27.87], [0.17, 6.37, 28.03], [4.12, 8.55, 27.23], [2.73, 1.94, 44.68], [5.83, 2.58, 43.7], [4.27, 0.85, 43.64], [3.03, 4.57, 43.72], [0.53, 3.5, 42.47], [3.25, 1.59, 41.85], [2.97, 4.62, 40.66], [1.66, 2.7, 40.68], [5.64, 2.73, 40.58], [2.97, 1.78, 39.11], [0.31, 3.67, 39.11], [5.64, 2.73, 37.58], [4.3, 0.84, 37.58], [2.98, 4.61, 37.58], [0.31, 3.67, 36.06], [2.97, 1.78, 36.06], [2.98, 4.61, 34.53], [1.64, 2.73, 34.53], [5.64, 2.73, 34.53], [2.97, 1.78, 33.0], [0.31, 3.67, 33.0], [5.59, 2.78, 31.56], [4.33, 0.87, 31.51], [2.94, 4.71, 31.39], [0.22, 3.3, 30.13], [3.34, 1.88, 29.73], [2.53, 4.56, 28.27], [1.56, 2.59, 28.56], [5.79, 2.53, 28.65], [0.01, 3.28, 27.17]], "largest_force_eV_per_A": 0.04}, "notes_on_the_results": {"warnings": ["BaTiO₃'s bare levels, and so the dipole, are those of its partly filled plane, and may be far from a real surface's. So may the line-up, where the crystals hardly bond.", "Na₃OCl's bare levels, and so the dipole, are those of its partly filled plane, and may be far from a real surface's. So may the line-up, where the crystals hardly bond.", "The joined cell has rearranged, moving an atom of Na in Na₃OCl by 2.7 Å, and another search could end elsewhere.", "The crystals have begun to react or mix, and the values include that. These atoms have lost at least half of their shortest bonds to their own crystal, and are bonded to the other: 1 Na of Na₃OCl (from O to O)."]}, "run_times": ["structure search with the learned potential PET-MAD and D3 (230 atoms): 617 s on 16 vCPUs (Intel Xeon).", "r²SCAN+rVV10 potentials and edges of a bulk crystal in our DFT code, 2 runs (5 atoms): 4 to 8 s each on 16 vCPUs (AMD EPYC, Intel Xeon).", "HSE06 band edges of a bulk crystal in our DFT code, 2 runs (5 atoms): 6 to 7 s each on 16 vCPUs (AMD EPYC).", "r²SCAN+rVV10 relaxation of a slab in our DFT code, 3 runs (90 to 230 atoms): 32 to 869 s each on 16 vCPUs (AMD EPYC, Intel Xeon).", "r²SCAN+rVV10 single point of a slab in our DFT code, 3 runs (90 to 230 atoms): 52 to 1,120 s each on 16 vCPUs (AMD EPYC, Intel Xeon)."]}